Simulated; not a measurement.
{"material": "perovskite SrTiO₃ with 2 Bi for Sr and 2 Sc for Ti in 8 formula units, with its cations in a quasi-random order, stress-free", "wanted": "its energy against competing phases", "series": ["perovskite SrTiO₃ with 2 M for Sr and 2 Sc for Ti in 8 formula units, with its cations in a quasi-random order, stress-free: M changes", "perovskite SrTiO₃ with n times 1 Bi for Sr and 1 Sc for Ti, with its cations in a quasi-random order, stress-free: the share changes", "perovskite ATiO₃ with 2 Bi for A and 2 Sc for Ti in 8 formula units, with its cations in a quasi-random order, stress-free: A changes"], "method": "Plane-wave PAW DFT in VASP 6.6.1 (a patched build, r10 and r13), at 0 K and without spin, in a neutral periodic cell, Sr₆Bi₂Ti₆Sc₂O₂₄. It has a cutoff of 600 eV, mostly the GW potentials, a correction for Pulay stress, and 8 k-points, moved a quarter of a step off Γ. Its cations' order is the one in that cell whose pair correlations are nearest to a random alloy's. The learned potential PET-MAD searched for distortions from 34 shaken starts, and PBEsol relaxed its lowest 2 minima and went on from the lowest. As the cell repeats, its added Bi and Sc atoms form endless rows of sites under 4 Å apart. Each functional relaxed the atoms and the lattice itself, and went on downhill wherever a vibration at Γ was unstable, alone or with a strain, whose stiffness was taken from the learned potential. So only distortions with this cell's period were tried. Each other phase has its own search and relaxations, in a cell and on a k-mesh of its own. HSE06's energies are for the r²SCAN+rVV10 structures, as PBEsol's on a fine k-mesh plus the hybrid's change from it on a coarse one.", "definitions": "A formula unit is that of the undoped host, SrTiO₃, with its share of any added or missing atoms. Energies have no zero-point or thermal part, and no surfaces. A cell's framework is the bonds of the cations on Ti's sites, up to 1.3 times each one's mean length. The cell counts as its phase while it keeps most of the ideal framework's bonds, gains few others, and keeps roughly its shape, so it may be tilted, distorted, or rebuilt around a dopant. Coordinations are Hoppe's effective ones. Other compounds of these elements, which weren't tried, may lie lower.", "known_errors": ["These energies have no check against measurements for such oxides.", "In four cases, finer k-meshes moved these energies by up to 1.5 meV per formula unit (6% of that difference), and HSE06's by up to 4 meV (1% of that one).", "A doped cell is one arrangement, and not an average over them. So the arrangement, and the cell's shape, can decide the sign of a change, and of a trend with the share.", "The learned potential slightly favours polar forms. Of the first 135 cells that were searched again from another seed, two ended lower, by 1 and 4 meV per formula unit. "], "doubts": ["Some of these results are doubtful; see the notes after them."], "a_formula_unit_could_split_into": {"perovskite SrTiO₃": 0.75, "perovskite BiScO₃": 0.25}, "its energy over the compounds into which it could split, in meV per formula unit": {"r²SCAN+rVV10": 84.8, "PBEsol": 79.1, "LDA": 87.9, "HSE06": 84.8, "methods_agree_on_the_sign": "yes"}, "each_phase_in_r²SCAN+rVV10": {"perovskite": {"space_group": "Cc", "a_b_c_A": [3.904, 3.967, 3.967], "volume_per_formula_unit_A3": 61.43, "mean_bond_A_and_coordination": {"Bi": [2.305, 4.2], "Sr": [2.683, 9.6], "Ti": [1.944, 5.5], "Sc": [2.068, 5.8]}, "framework's_bonds": {"ideal": 48, "lost": 0, "new": 0}, "largest_shift_from_an_ideal_site_A": 0.55, "HSE06_gap_eV": 3.92}, "perovskite SrTiO₃": {"space_group": "Cc", "a_b_c_A": [3.899, 3.899, 3.894], "volume_per_formula_unit_A3": 59.2, "mean_bond_A_and_coordination": {"Sr": [2.743, 11.7], "Ti": [1.949, 5.9]}, "framework's_bonds": {"ideal": 24, "lost": 0, "new": 0}, "largest_shift_from_an_ideal_site_A": 0.13, "HSE06_gap_eV": 3.49}, "perovskite BiScO₃": {"space_group": "R3c", "a_b_c_A": [4.076, 4.076, 4.076], "volume_per_formula_unit_A3": 67.71, "mean_bond_A_and_coordination": {"Bi": [2.366, 5.6], "Sc": [2.103, 5.8]}, "framework's_bonds": {"ideal": 24, "lost": 0, "new": 0}, "largest_shift_from_an_ideal_site_A": 0.75, "HSE06_gap_eV": 4.25}}, "notes_on_the_results": {"doubts": ["The perovskite BiScO₃ cell ends in another form in the LDA than in r²SCAN+rVV10 and PBEsol, so their values are for different structures, in which some distances differ by about 0.6 Å or more, even at one volume."]}, "run_times": ["a search with the learned potential PET-MAD, 3 runs (20 to 40 atoms): 102 to 341 s each on 16 vCPUs (AMD EPYC).", "PBEsol relaxation in VASP, 3 runs (40 atoms): 386 to 661 s each on 32 vCPUs (AMD EPYC, Intel Xeon).", "PBEsol forces on displaced atoms in VASP, 7 runs (40 atoms): 1,039 to 2,748 s each on 32 vCPUs (AMD EPYC, Intel Xeon).", "r²SCAN+rVV10 relaxation in VASP, 2 runs (40 atoms): 1,332 to 1,724 s each on 32 vCPUs (AMD EPYC).", "PBEsol permittivity and Born charges by perturbation theory in VASP, 2 runs (40 atoms): 2,465 to 2,614 s each on 32 vCPUs (AMD EPYC).", "r²SCAN+rVV10 forces on displaced atoms in VASP, 7 runs (40 atoms): 798 to 1,390 s each on 32 vCPUs (AMD EPYC, Intel Xeon).", "LDA relaxation in VASP (40 atoms): 332 s on 32 vCPUs (Intel Xeon).", "LDA forces on displaced atoms in VASP, 4 runs (40 atoms): 280 to 1,440 s each on 32 vCPUs (AMD EPYC).", "r²SCAN+rVV10 relaxation under constant forces in VASP, 6 runs (40 atoms): 872 to 1,925 s each on 32 vCPUs (AMD EPYC, Intel Xeon).", "r²SCAN+rVV10 levels on a fine mesh in VASP (40 atoms): 726 s on 32 vCPUs (Intel Xeon).", "PBEsol relaxation under constant forces in VASP, 4 runs (40 atoms): 391 to 1,341 s each on 32 vCPUs (AMD EPYC, Intel Xeon).", "PBEsol levels on a fine mesh in VASP, 2 runs (40 atoms): 832 to 908 s each on 32 vCPUs (AMD EPYC).", "LDA permittivity and Born charges by perturbation theory in VASP (40 atoms): 3,472 s on 32 vCPUs (AMD EPYC).", "LDA relaxation under constant forces in VASP, 3 runs (40 atoms): 383 to 1,306 s each on 32 vCPUs (AMD EPYC).", "LDA levels on a fine mesh in VASP (40 atoms): 794 s on 32 vCPUs (AMD EPYC).", "HSE06 single point in VASP, 3 runs (20 to 40 atoms): 371 to 1,370 s each on 32 vCPUs (AMD EPYC).", "dielectric-dependent hybrid single point in VASP (40 atoms): 1,099 s on 32 vCPUs (Intel Xeon).", "PBEsol relaxation in VASP, 7 runs (20 atoms): 125 to 335 s each on 16 vCPUs (AMD EPYC, Intel Xeon).", "PBEsol forces on displaced atoms in VASP, 6 runs (20 atoms): 828 to 1,398 s each on 16 vCPUs (AMD EPYC, Intel Xeon).", "r²SCAN+rVV10 relaxation in VASP, 5 runs (20 atoms): 293 to 1,327 s each on 16 vCPUs (AMD EPYC, Intel Xeon).", "PBEsol permittivity and Born charges by perturbation theory in VASP, 3 runs (20 atoms): 1,178 to 1,308 s each on 16 vCPUs (AMD EPYC).", "r²SCAN+rVV10 forces on displaced atoms in VASP, 5 runs (20 atoms): 593 to 1,034 s each on 16 vCPUs (AMD EPYC, Intel Xeon).", "LDA relaxation in VASP, 5 runs (20 atoms): 139 to 856 s each on 16 vCPUs (AMD EPYC, Intel Xeon).", "LDA forces on displaced atoms in VASP, 5 runs (20 atoms): 135 to 638 s each on 16 vCPUs (AMD EPYC).", "PBEsol levels on a fine mesh in VASP, 2 runs (20 atoms): 176 to 255 s each on 16 vCPUs (AMD EPYC)."]}